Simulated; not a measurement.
{"property": "nucleation of a metal on a surface: a small cluster, flat against heaped", "metal": "Cu", "atoms": 2, "substrate": "bare IrO₂(110)", "series": ["Cu clusters on bare IrO₂(110), by the number of atoms", "Clusters of 2 atoms on bare IrO₂(110), by the metal", "Clusters of 2 Cu atoms, by the substrate"], "slab": "The slab was cut from the bulk crystal, with 3 trilayers. The lowest is held at the bulk's places. Its cell has 108 atoms. This thin slab shears by about 0.2 Å across its rows, which a thick one may not.", "method": "Plane-wave PAW DFT, with a dipole correction, a 3×3 k-mesh and 0.15 eV of Gaussian smearing, from which the energies are extrapolated to none. r²SCAN+rVV10 (cutoff 570 eV) chose the structures. RPBE (510 eV) and PBEsol (510 eV) relaxed those again wherever they give a value, with no wider search. All are on r²SCAN+rVV10's lattice. In the DFT code each final energy had a search for lower electronic states with collinear spins, which doesn't try every magnetic order. There is no spin–orbit, zero-point or thermal term, and no vibrations were calculated. The free atom is in each method's lowest state, which needn't be the real atom's.", "search": "The learned potentials PET-MAD-S v1.6.0 and PET-OMat-S v1.0.0 (with D3) and a third one relaxed 350 random, grown and altered starts, and any that split or came within 4.3 Å of its periodic image was dropped. r²SCAN+rVV10 at 450 eV on a 2×2 k-mesh shifted off Γ began to relax 10 of their low structures, and went on with 3, of which 2 had the full settings. A potential also chose some of the relaxations' steps, but every structure here ends on DFT's own forces (at most 0.06 eV/Å, or 0.08 in the other relaxed methods).", "definitions": "A cluster is heaped if an atom sits on top of others, or stands over 1.2 Å above one and clearly further from the slab, so an upright one counts. Any other is called flat, and can be tilted, puckered or even three-dimensional. Either may be a saddle. One under which a bond of the slab has parted counts apart, as reacted. Reactions, alloying and defects weren't searched for. But for their difference, the energies are of the lower of flat and heaped, and a positive binding is a gain.", "known_errors": "This method missed our own marks against measurements. In r²SCAN+rVV10, dimers' binding on metals had a median error of 47% (0.09 eV; always guessing the measured median gives 34%), too strong in 6 of 14, with the right sign in 10 of 11 changes over 0.1 eV. Lone atoms' binding, nearly all on metals, had a median error of 26% (0.53 eV; always guessing the measured median gives 15%), too strong in 21 of 26, with the right sign in 48 of 62 changes over 0.1 eV. Whether the flat cluster of six is the lower gave the observed wetting in 50 of 59 pairs, and wrongly said 'wets' in 9 and 'does not wet' in 0, while guessing that metals alone are wetted gets 50. No nitride, silica or passivated face was among these. A search of twice the effort from another seed, on 25 random pairs of this sort, ended over 0.1 eV lower for 8 of 129 structures and as much higher for 1 (by at most 1.2 eV, or 11% of that one's binding against free atoms). It found 6 forms that the first hadn't, and missed 3. With a denser mesh (and a metal one layer thicker) or a wider sheet, the binding per atom of 12 clusters of four against free atoms moved by at most 0.09 eV (2%). Heaped less flat moved by at most 0.11 eV (10% of its mean size), but for one case whose new search missed the lowest heap, by 2.0 eV.", "doubts": ["Some of these results are doubtful; see the notes after them."], "energies_eV": {"binding per atom, against lone adatoms": {"r²SCAN+rVV10": 0.45, "RPBE": 0.34, "PBEsol": 0.42}, "binding of the last atom, against a lone adatom": {"r²SCAN+rVV10": 0.9, "RPBE": 0.68, "PBEsol": 0.85}, "energy per atom over the bulk metal": {"r²SCAN+rVV10": 0.34, "RPBE": 0.33, "PBEsol": 0.51}, "binding per atom, against free atoms": {"r²SCAN+rVV10": 3.79, "RPBE": 2.7, "PBEsol": 3.57}}, "agreement_on_the_sign": {"binding per atom, against lone adatoms": "all 3 methods agree"}, "forms_not_found": {"heaped": "Of the heaped structures that r²SCAN+rVV10 followed, 2 became flat."}, "structures_in_r²SCAN+rVV10": {"surface_cell_ang": [[11.4, 0.0], [-4.37, 10.52]], "flat": {"shape": "a line", "raised_atoms": 0, "distances_between_neighbours_ang": [2.46], "each_atom's_nearest_in_the_slab_ang": ["O 1.95", "O 1.93"], "heights_over_the_clean_slab's_highest_atom_but_H_ang": [0.9, 0.89], "largest_move_of_a_slab_atom_but_H_ang": 0.2, "bader_charge_e": 0.94, "atoms'_Hirshfeld_moments_muB": [0.0, 0.0], "moment_of_the_cell_muB": 0.0, "work_function_eV": 5.36, "binding_within_the_cluster_lifted_off_and_frozen_eV": 2.01, "binding_of_that_frozen_cluster_to_the_slab_eV": 5.58, "distance_to_its_periodic_image_ang": 10.2, "atoms_from_its_middle_ang": ["Cu 0.68 1.02 0.00", "Cu -0.68 -1.02 0.00"], "nearest_slab_atoms_ang": ["O -1.66 -2.48 -0.80", "O 1.67 2.50 -0.80", "Ir 0.00 0.01 -2.08", "O 2.01 0.12 -2.09", "O -0.67 1.90 -2.09", "O 0.67 -1.89 -2.15", "O -2.00 -0.10 -2.15", "Ir -0.42 -3.50 -2.05", "Ir -3.08 -1.73 -2.05", "Ir 3.08 1.74 -2.05", "Ir 0.42 3.51 -2.05"]}}, "lone_adatom": {"binding_against_the_free_atom_eV": {"r²SCAN+rVV10": 3.34, "RPBE": 2.37, "PBEsol": 3.15}, "in_r²SCAN+rVV10": {"each_atom's_nearest_in_the_slab_ang": ["O 1.86"], "heights_over_the_clean_slab's_highest_atom_but_H_ang": [0.89], "largest_move_of_a_slab_atom_but_H_ang": 0.54, "bader_charge_e": 0.6, "atoms'_Hirshfeld_moments_muB": [0.3], "moment_of_the_cell_muB": 0.0, "work_function_eV": 5.5}}, "free_atom's_unpaired_electrons": {"r²SCAN+rVV10": 1.0, "RPBE": 1.0, "PBEsol": 1.0}, "bulk_metal_cohesive_energy_eV": {"r²SCAN+rVV10": 4.14, "RPBE": 3.04, "PBEsol": 4.08}, "clean_slab_in_r²SCAN+rVV10": {"work_function_eV": 6.09}, "notes_on_the_results": {"doubts": ["Under the lone adatom, a slab atom over 4.5 Å away moved by 0.5 Å, so its energy may include a change of the surface itself."]}, "run_times": ["relaxations with a learned potential, and not DFT, 5 runs (109 to 110 atoms): 1 to 15 s each on one shared H100.", "search for a cluster's structures on the learned potential PET-MAD-S v1.6.0, 2 runs (109 to 110 atoms): 336 to 590 s each on 8 vCPUs (AMD EPYC).", "search for a cluster's structures on the learned potential PET-OMat-S v1.0.0, 2 runs (109 to 110 atoms): 211 to 569 s each on 8 vCPUs (AMD EPYC).", "r²SCAN+rVV10 points of a first look at a cluster, in the DFT code, 7 runs (109 to 110 atoms): 104 to 271 s each on 8 vCPUs (AMD EPYC, AMD EPYC 9755, Intel Xeon).", "r²SCAN+rVV10 points of a first look at a cluster (first steps chosen on PET-MAD-S v1.6.0, corrected to them), in the DFT code, 5 runs (109 to 110 atoms): 172 to 274 s each on 8 vCPUs (AMD EPYC, Intel Xeon).", "r²SCAN+rVV10 points of a first look at a cluster (first steps chosen on PET-OMat-S v1.0.0, corrected to them), in the DFT code, 6 runs (109 to 110 atoms): 114 to 243 s each on 8 vCPUs (AMD EPYC, AMD EPYC 9755, Intel Xeon).", "r²SCAN+rVV10 points that relax a cluster (first steps chosen on PET-OMat-S v1.0.0, corrected to them), in the DFT code, 2 runs (109 to 110 atoms): 170 to 297 s each on 8 vCPUs (AMD EPYC, AMD EPYC 9755).", "r²SCAN+rVV10 points that relax a cluster, in the DFT code, 2 runs (109 to 110 atoms): 281 to 518 s each on 8 vCPUs (AMD EPYC 9755, Intel Xeon).", "r²SCAN+rVV10 points that relax a cluster, with the search for lower states (first steps chosen on PET-MAD-S v1.6.0, corrected to them), in the DFT code (110 atoms): 1,517 s on 32 vCPUs (Intel Xeon).", "r²SCAN+rVV10 points that relax a cluster, with the search for lower states, in the DFT code, 3 runs (109 to 110 atoms): 1,446 to 4,223 s each on 32 vCPUs (AMD EPYC, AMD EPYC 9755, Intel Xeon).", "RPBE points that relax a cluster, with the search for lower states, in the DFT code, 2 runs (109 to 110 atoms): 648 to 695 s each on 32 vCPUs (AMD EPYC, Intel Xeon).", "PBEsol points that relax a cluster, with the search for lower states, in the DFT code, 2 runs (109 to 110 atoms): 322 to 1,256 s each on 32 vCPUs (AMD EPYC, Intel Xeon).", "r²SCAN+rVV10 single points of a cluster lifted off its slab, with the search for lower states, in the DFT code (2 atoms): 46 s on 8 vCPUs (AMD EPYC).", "r²SCAN+rVV10 relaxation of a clean slab (108 atoms): 4,514 s on 16 vCPUs (AMD EPYC 9755).", "test of whether clusters break a slab's bonds, on the learned potential PET-MAD-S v1.6.0 (112 atoms): 254 s on 4 vCPUs (AMD EPYC).", "test of whether clusters break a slab's bonds, on the learned potential PET-OMat-S v1.0.0 (112 atoms): 204 s on 4 vCPUs (AMD EPYC).", "drawing of a cluster's random starts, 14 runs (109 to 114 atoms): 3 to 5 s each on 4 vCPUs (AMD EPYC, Intel Xeon).", "RPBE relaxation of a clean slab, 2 runs (108 atoms): 358 to 567 s each on 16 vCPUs (AMD EPYC, Intel Xeon).", "PBEsol relaxation of a clean slab, 2 runs (108 atoms): 120 to 948 s each on 16 vCPUs (Intel Xeon, Intel Xeon 6975P-C).", "r²SCAN+rVV10 single point of a clean slab, with the search for lower states, in the DFT code (108 atoms): 3,350 s on 16 vCPUs (Intel Xeon).", "r²SCAN+rVV10 states of a free atom in the DFT code (1 atoms): 40 s on 8 vCPUs (AMD EPYC).", "r²SCAN+rVV10 relaxation of a bulk metal in the DFT code (1 atoms): 10 s on 8 vCPUs (AMD EPYC).", "RPBE single point of a clean slab, with the search for lower states, in the DFT code (108 atoms): 561 s on 16 vCPUs (AMD EPYC).", "RPBE states of a free atom in the DFT code (1 atoms): 12 s on 8 vCPUs (AMD EPYC).", "RPBE relaxation of a bulk metal in the DFT code (1 atoms): 8 s on 8 vCPUs (AMD EPYC).", "PBEsol single point of a clean slab, with the search for lower states, in the DFT code (108 atoms): 1,038 s on 16 vCPUs (Intel Xeon Platinum 8488C).", "PBEsol states of a free atom in the DFT code (1 atoms): 11 s on 8 vCPUs (AMD EPYC).", "PBEsol relaxation of a bulk metal in the DFT code (1 atoms): 8 s on 8 vCPUs (AMD EPYC)."]}